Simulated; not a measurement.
{"formula": "Cd2PAt", "space_group": "I-42d", "property": "band gap", "method": {"name": "HSE06, without phonons or spin–orbit coupling, but for the values that name the coupling", "program": "dft", "known_error": "We have no test against measurement on compounds of Po or At, and in our tests on 56 of Tl, Pb or Bi, HSE06 without spin–orbit coupling missed the measured gap by 0.5 eV on average, and was usually too wide."}, "notes": ["The change that spin–orbit coupling makes to the gap is from HSE06 made self-consistent with it.", "In our tests on 16 gaps under 4 eV, HSE06 with the coupling was 0.2 eV narrower than measured on average, and it can be 1 eV narrower in an ionic crystal.", "The remaining notes are on the crystal's structure and ground state.", "Nearly all the compounds of At from which the hull is built are copies of like elements' compounds, so a missing competing phase is likelier than usual.", "Spin–orbit coupling, left out unless a result names it, is strong in At. In our r²SCAN tests it raised four astatides' formation energies by 0.2 eV per At atom, lowered KAtF₄'s by as much, and narrowed the astatides' gaps by up to 0.9 eV.", "The ground state's two gaps alone don't show whether spin–orbit coupling has inverted the bands."], "structure": {"cell": {"a": 6.437, "c": 12.591}, "sites": [["Cd", "8d", 0.1569, 0.25, 0.125], ["P", "4a", 0, 0, 0], ["At", "4b", 0, 0, 0.5]], "relaxed_in": "r²SCAN+rVV10", "starting_structure": "a guess, made by putting other elements into another crystal's structure, with its cell estimated from like compounds, by learned potentials and a fit to DFT's volumes"}, "values": {"band_gap_eV": 1.5, "gap_type": "direct", "valence_top_at": "Γ", "conduction_bottom_at": "Γ", "least_direct_gap_eV": 1.5, "band_gap_with_spin_orbit_eV": 1.06, "least_direct_gap_with_spin_orbit_eV": 1.06}, "ground_state": {"method": "r²SCAN+rVV10", "program": "dft", "energy_above_hull_meV_per_atom": 3, "band_gap_eV": 1.11, "band_gap_with_spin_orbit_eV": 0.73, "magnetic_order": "none"}, "run_times": {"this_property": ["HSE06 single point with band energies, 2 runs (8 atoms): 41 s (75 k-points, bands at 2 k-points) and 42 s (32 k-points, bands at 1 k-point) on 16 vCPUs.", "HSE06+SOC single point (8 atoms, 75 k-points): 6.8 min on 16 vCPUs (Intel Xeon).", "Together these used 2.2 vCPU-hours."]}}